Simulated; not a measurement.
{"formula": "Fr3Ag2Br7", "space_group": "I4/mmm", "property": "plasma frequency and Fermi velocity", "method": {"name": "r²SCAN+rVV10", "program": "The DFT code and BoltzTraP2 26.3.1", "known_error": "In our tests on 28 metals, its plasma frequencies missed the measured ones by 13% in the median and were mostly too high, most of all in the magnets Fe and FeSn, at 1.7 and 2.6 times the measured."}, "notes": ["BoltzTraP2 interpolated the bands from 157 irreducible k-points. The sums over the Fermi surface are at 300 K, without spin–orbit coupling. The plasma frequency is Drude's, unscreened. All electrons are taken to have one mean free path λ, which isn't calculated. Correlations that make electrons heavier are left out.", "The remaining notes are on the crystal's structure and ground state.", "Nearly all the compounds of Fr from which the hull is built are copies of like elements' compounds, so a missing competing phase is likelier than usual."], "caution": "The crystal's structure or ground state is in some doubt; see the notes after the results.", "values": {"plasma_frequency_eV": 2.25, "rms_fermi_velocity_1e5_m_per_s": 5.85, "resistivity_times_mean_free_path_1e-16_ohm_m2": 57.6, "lowest_plasma_frequency_eV": 0.21, "highest_plasma_frequency_eV": 2.75, "resistivity_times_mean_free_path_along_best_axis_1e-16_ohm_m2": 38.5, "resistivity_times_mean_free_path_along_worst_axis_1e-16_ohm_m2": null}, "structure": {"cell": {"a": 5.426, "c": 28.367}, "sites": [["Fr", "2a", 0, 0, 0], ["Fr", "4e", 0, 0, 0.1814], ["Ag", "4e", 0, 0, 0.4055], ["Br", "2b", 0, 0, 0.5], ["Br", "4e", 0, 0, 0.3105], ["Br", "8g", 0, 0.5, 0.0917]], "relaxed_in": "r²SCAN+rVV10", "starting_structure": "a guess, made by putting other elements into another crystal's structure, with its cell estimated from like compounds, by learned potentials and a fit to DFT's volumes"}, "ground_state": {"method": "r²SCAN+rVV10", "program": "dft", "energy_above_hull_meV_per_atom": 9, "magnetic_order": "none"}, "notes_on_the_results": {"notes": ["The plasma frequency is 2.75 eV in the ab plane and 0.21 along c, with a root mean square of 2.25. On their own k-mesh, these sums have 0.20 states per eV and atom at the Fermi level.", "The resistivity times λ is 38.5 × 10⁻¹⁶ Ω m² in the ab plane and 5700 along c, with a harmonic mean of 57.6. A product of over 999 isn't given as a value, since it is only rough, and the k-mesh's noise can make it far too low.", "The remaining notes are on the crystal's structure and ground state.", "By the formula's charges, there are holes on its Ag or its anions, which r²SCAN+rVV10 may spread too far. So the real crystal may have moments or a gap, as most other salts with such holes do in our calculations."]}, "run_times": {"this_property": ["r²SCAN+rVV10 single point with band energies, 5 runs (12 atoms, 100 k-points): from 16 s (bands at 157 k-points) to 67 s (bands at 320 k-points) on 16 vCPUs, summing to 2.6 min.", "BoltzTraP2, band interpolation and Boltzmann transport, 3 runs (12 atoms, 3 bands): from 2 s (65 irreducible k-points) to 4 s (30 irreducible k-points) on 4 vCPUs (AMD EPYC), summing to 8 s.", "Together these used 43 vCPU-minutes."]}}